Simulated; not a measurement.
{"film": "amorphous In–Ga–Zn oxide (In:Ga:Zn = 2:1:3)", "defect": "one H in an oxygen vacancy", "series": "Single H atoms in oxygen vacancies in amorphous In–Ga–Zn oxide (In:Ga:Zn = 2:1:3), from site to site", "method": "Plane-wave PAW DFT in our DFT code, at the one k-point (¼, ¼, ¼) and at the film's own fixed lattice. r²SCAN found the structures, with the middle of a smooth cutoff at 330 eV in the searches and then at 540 eV. HSE06, DD-PBE0 and HISS are single points at those structures, at 510 eV. DD-PBE0 has 1/ε∞ = 0.26 of exact exchange, by the film's calculated ε∞, and HISS is a double range-separated hybrid. An even number of electrons was relaxed without spin, and then tested for a lower magnetic state in r²SCAN, but in the hybrids only at saddles with a narrow gap. \"HSE06, relaxed\" is no single point, but has each structure converged again in HSE06. At each charge DFT relaxed starting structures about the site, and for a full shell that stayed there a learned potential proposed more. The lowest form at the site was taken, which needn't be the lowest in the cell. Where hops were searched, it then settled, step by step, into any lower minimum that it reaches with its electrons kept, either over less than 0.2 eV or, if that minimum is no hop away, by a way no higher than its lowest hop. Values are for the settled form unless they say otherwise. Only forms with the H on metal were searched, and a hydroxyl beside trapped electrons may lie lower. Further electrons count as the defect's if a metal within 4.2 Å of the H has a good share of them, so their trap may be a new bond beside it. Some starts at −1 moved metals or an O by 1 to 3 Å to make room for one, and how fast such a form arises is unknown. The learned potential followed up only the first round of those starts, and only where that gave a new or lower form. A hop moves an O or H by over 1.5 Å to another site, or changes what an H is bonded to. It keeps any trapped electrons at every minimum and saddle on its way, and in r²SCAN has a barrier back of at least 0.15 eV. Its barrier is r²SCAN's highest saddle over the start, with no zero-point energy or correction for images. Where it has several, those within 0.1 eV of that one were tested too, and some lower ones, as where its prefactor is large. Its rate adds the waiting time over any of them that lengthens the wait by a quarter or more in some method. An untested one may still be the slowest. A rate is along that one way, and counts no time in any minimum but the start. A hop's end may fall further. A single hop may be undone, so these aren't the activation energies of diffusion. Climbing-image nudged elastic bands (NEBs) ran towards the likeliest neighbouring minima. A saddle was sought at each hump, and any that converged was relaxed down both sides, until saddles, or NEBs with no hump, joined the two ends, or a few rounds had run. The lowest hops found are given, with each sort of end in turn. Rates are from harmonic transition-state theory with quantum modes and no thermal expansion, times Skodje and Truhlar's tunnelling factor for a parabolic barrier. A prefactor is one saddle's rate divided by exp(−barrier/kT), so it includes the zero-point energy, which the barrier leaves out. Every method's rate has r²SCAN's prefactor, in which any other mode within 15 cm⁻¹ of zero counts as 15. The modes are the whole cell's, at the lower cutoff. Structures and charges are r²SCAN's. In, Ga and Zn count as bonded to O within 2.65, 2.35 and 2.5 Å, and to H within 2.45, 2.2 and 2.25. A bond to O is broken or made if it passes that by 0.15 Å on both sides. Coordinates are in Å from the O, the vacant site, the H or the middle of two H.", "film's_making": "The film is modelled by 7 cubic, periodic and stoichiometric cells of 162 atoms, with no surface and no hydrogen of their own. A learned potential cooled each from a melt, at 10 K/ps from 1,900 to 700 K, at no pressure. 3 more of this film's cells were dropped for beginning to crystallise. r²SCAN relaxed the cells to zero pressure, though a cube keeps a shear stress of about 1 GPa, and aged them: it put a vacancy (neutral, and +2) or a proton at each O, or a hydride beside each metal atom, relaxed, undid that and relaxed again, and kept any form that was over 0.04 eV lower with no O–O or metal–metal bond. A wider search can still find lower ones. A sputtered or ALD film isn't made so, and its structure may differ.", "known_errors": "At 34 sites r²SCAN's search was repeated with twice the effort and another seed. Of their 50 lowest barriers, 37 stayed within 0.05 eV. The rest moved by a median of 24%, and three several-fold, mostly as the defect began in another form. At the full cutoff and with opposite finite differences, 12 hops' r²SCAN prefactors moved by 0.08 of a decade (root mean square; 20%), but the harmonic approximation itself wasn't tested. Converged again in cells eight times as large, in r²SCAN at the lower cutoff, 61 barriers moved by 0.10 eV (root mean square; 12% of their mean), and most where the defect rearranges the film widely. Nine more had saddles whose filled level lay over r²SCAN's conduction edge or within 0.3 eV of it, and at least four of those ionised. Even with their electrons kept at the defect, the nine fell by 25% on average (17% in HSE06 at those structures), and two by over 75%. At the same structures, 31 r²SCAN barriers differed in VASP by 0.05 eV (root mean square; 6%). Against the RPA at the same structures, 36 barriers of defects with H were on average 12% lower in r²SCAN, and 7 to 8% in HSE06 and DD-PBE0, while HISS's scattered by 12%. For 24 of bare vacancies, the root mean square difference was 5% in HSE06 and DD-PBE0, 10% in r²SCAN and 14% in HISS.", "lab_check": "We found no measured barrier or rate that is known to be this defect's, so these values are unchecked. Models of films' anneals and transistors' drift that were built on like calculations have missed their tests against measurements.", "cell": {"atoms": "In24 Ga12 Zn36 O90", "side_Å": 12.63, "film's_density_g/cm³": 6.06}, "site": "cell 4, site 109 (GaZn3), an O that was chosen at random, apart from its cell's others", "charges": [{"charge": "+1", "start": {"vacant_O_site_in_the_perfect_film": {"its_metals_(and_how_many_O_each_has)": "Ga at 1.87 Å (4 O), Zn at 1.97 Å (4 O), Zn at 2.02 Å (4 O), Zn at 2.20 Å (5 O)", "Bader_charge_e": -1.3, "electron's_potential_energy_over_the_mean_at_O_eV": 0.02}, "hydrogen_is": "H on metal", "hydrogen": [{"nearest_O_Å": 2.77, "its_metals": "Zn at 1.66 Å (3 O), Zn at 1.72 Å (3 O)", "Bader_charge_e": -0.43}]}, "search": "36 relaxations at neighbouring places, 23 NEBs and 28 saddles", "ionising": "It can give electrons to the conduction band, as it becomes a hydroxyl. In r²SCAN the lowest such way found has its top 1.51 eV over the start. That is only an upper bound, and has no rate, since the band lies well over its true edge at this k-point.", "hops": [{"hop": "H moves among the metals", "saddles_on_the_way": 1, "H_moves_Å": [3.56], "film's_change": {"furthest_move": "Zn by 0.61 Å", "move_over_0.5_Å": "1 Zn", "bonds_broken": "1 Zn–O"}, "saddle": {"its_unstable_mode_moves_most": "H", "hydrogen": [{"nearest_O_Å": 2.435, "its_metals": "Zn at 1.81 Å (3 O), In at 2.21 Å (5 O)", "Bader_charge_e": -0.47}], "atoms_within_3.5_Å_of_the_moving_H_xyz": "H 0.00 0.00 0.00; Zn -1.77 -0.36 0.14; In 2.09 -0.66 0.26; O 1.15 -1.66 -1.36; O -1.72 1.36 1.13; Zn 0.41 -0.31 -2.43; In 0.17 1.93 1.89; O -1.58 -2.32 -0.09; O 1.11 -2.14 1.58; O 2.23 1.02 1.59; Zn 0.22 -2.99 0.06; O 0.71 3.11 0.21; O 0.58 1.53 -2.79; In -0.49 -1.44 2.97; O 3.06 0.88 -1.13; Zn 2.47 2.31 0.04; O 0.25 0.47 3.44", "imaginary_wavenumber_cm⁻¹": 138}, "end": {"hydrogen_is": "H on metal", "hydrogen": [{"nearest_O_Å": 2.307, "its_metals": "Zn at 1.69 Å (3 O), In at 1.78 Å (5 O)", "Bader_charge_e": -0.41}]}, "end_over_the_start_eV": {"r²SCAN": 0.79, "HSE06": 0.72, "DD-PBE0": 0.72, "HISS": 0.67, "HSE06, relaxed": 0.72}, "barrier_eV": {"r²SCAN": 1.26, "HSE06": 1.29, "DD-PBE0": 1.3, "HISS": 1.44, "HSE06, relaxed": 1.3}, "barrier's_range_across_methods": {"eV": 0.18, "percent_of_their_mean": 14}, "zero-point_change_eV": -0.07, "rates": {"100 °C": {"prefactor_THz": 27.0, "log10_of_the_rate_per_second": {"r²SCAN": -3.5, "HSE06": -4.0, "DD-PBE0": -4.1, "HISS": -6.0, "HSE06, relaxed": -4.1}, "range_in_decades": 2.4, "H's_rate_over_D's": 1.6}, "250 °C": {"prefactor_THz": 18.0, "log10_of_the_rate_per_second": {"r²SCAN": 1.2, "HSE06": 0.8, "DD-PBE0": 0.7, "HISS": -0.6, "HSE06, relaxed": 0.8}, "range_in_decades": 1.7, "H's_rate_over_D's": 1.4}, "400 °C": {"prefactor_THz": 15.0, "log10_of_the_rate_per_second": {"r²SCAN": 3.8, "HSE06": 3.5, "DD-PBE0": 3.4, "HISS": 2.4, "HSE06, relaxed": 3.5}, "range_in_decades": 1.4, "H's_rate_over_D's": 1.3}}}, {"hop": "from H on metal to a hydroxyl", "saddles_on_the_way": 3, "H_moves_Å": [2.5], "film's_change": {"furthest_move": "Ga by 1.50 Å", "move_over_0.5_Å": "1 Ga, 3 Zn and 2 O", "bonds_broken": "1 In–O, 1 Ga–O and 4 Zn–O", "bonds_made": "4 Zn–O"}, "saddle": {"its_unstable_mode_moves_most": "H", "hydrogen": [{"nearest_O_Å": 1.467, "its_metals": "Ga at 1.80 Å (3 O), Zn at 1.88 Å (3 O)", "Bader_charge_e": -0.07}], "atoms_within_3.5_Å_of_the_moving_H_xyz": "H 0.00 0.00 0.00; O -0.76 -0.40 -1.19; Ga -0.35 1.69 0.53; Zn 1.67 -0.04 0.87; Zn -2.26 -0.62 0.24; O 2.18 -0.72 -0.96; O -2.18 1.37 0.38; O 0.11 2.41 -1.16; Zn 0.72 -0.95 -2.44; In -1.69 1.22 -2.09; O 2.53 1.74 0.60; O -2.03 -2.30 1.20; In 2.25 1.99 -1.55; O 0.13 3.05 1.65; O 0.71 -3.40 0.11; Zn -0.02 -0.47 3.46", "imaginary_wavenumber_cm⁻¹": 1214}, "end": {"hydrogen_is": "a hydroxyl", "hydrogen": [{"nearest_O_Å": 0.967, "next_O_Å": 2.63, "between_those_O_Å": 3.16, "nearest_O's_metals": "Zn at 1.99 Å (5 O), In at 2.07 Å (6 O)", "Bader_charge_e": 0.57}], "trapped_electrons": {"of_the_highest_filled_level": "Ga with 3 O has 13% (and gains 0.58 e), Zn with 3 O has 13% (and gains 0.39 e), Zn with 3 O has 11% (and gains 0.28 e)", "closest_of_those_metals": "Ga–Zn at 2.53 Å, against 3.09 in the perfect film"}}, "end_over_the_start_eV": {"r²SCAN": 0.23, "HSE06": 0.24, "DD-PBE0": 0.25, "HISS": 0.41}, "barrier_eV": {"r²SCAN": 1.46, "HSE06": 1.53, "DD-PBE0": 1.55, "HISS": 1.71, "HSE06, relaxed": 1.53}, "barrier's_range_across_methods": {"eV": 0.26, "percent_of_their_mean": 17}, "zero-point_change_eV": -0.03, "rates": {"100 °C": {"prefactor_THz": 5.3, "log10_of_the_rate_per_second": {"r²SCAN": -6.9, "HSE06": -7.9, "DD-PBE0": -8.2, "HISS": -10.4, "HSE06, relaxed": -7.9}, "range_in_decades": 3.5, "H's_rate_over_D's": 3.3}, "250 °C": {"prefactor_THz": 2.2, "log10_of_the_rate_per_second": {"r²SCAN": -1.7, "HSE06": -2.4, "DD-PBE0": -2.6, "HISS": -4.2, "HSE06, relaxed": -2.4}, "range_in_decades": 2.5, "H's_rate_over_D's": 2.0}, "400 °C": {"prefactor_THz": 1.6, "log10_of_the_rate_per_second": {"r²SCAN": 1.3, "HSE06": 0.8, "DD-PBE0": 0.6, "HISS": -0.6, "HSE06, relaxed": 0.8}, "range_in_decades": 1.9, "H's_rate_over_D's": 1.7}}, "notes": ["At the end, relaxing in HSE06 led to another structure, with a move of 0.7 Å, so that has no value."]}, {"hop": "from H on metal to a hydroxyl", "saddles_on_the_way": 1, "H_moves_Å": [2.6], "film's_change": {"furthest_move": "Zn by 0.33 Å"}, "saddle": {"its_unstable_mode_moves_most": "H", "hydrogen": [{"nearest_O_Å": 1.452, "its_metals": "Zn at 1.64 Å (3 O), Zn at 1.72 Å (3 O)", "Bader_charge_e": -0.03}], "atoms_within_3.5_Å_of_the_moving_H_xyz": "H 0.00 0.00 0.00; O 1.37 -0.46 -0.18; Zn 0.07 0.77 -1.45; Zn -1.52 0.41 0.69; O -1.21 -1.59 1.13; Zn 1.44 -2.14 -1.11; In 2.56 0.13 1.38; Zn 0.50 -2.51 1.51; O -1.15 1.99 1.94; Zn -1.88 -2.43 -0.51; O 0.97 2.46 -1.72; O 0.48 0.04 -3.22; O -0.47 -2.60 -1.98; O 1.46 -1.29 2.69", "imaginary_wavenumber_cm⁻¹": 1040}, "end": {"hydrogen_is": "a hydroxyl", "hydrogen": [{"nearest_O_Å": 0.991, "next_O_Å": 1.78, "between_those_O_Å": 2.76, "nearest_O's_metals": "Zn at 2.03 Å (4 O), In at 2.14 Å (5 O), Zn at 2.24 Å (3 O)", "Bader_charge_e": 0.59}], "trapped_electrons": {"of_the_highest_filled_level": "Zn with 3 O has 20% (and gains 0.50 e), Zn with 3 O has 19% (and gains 0.47 e)", "closest_of_those_metals": "Zn–Zn at 2.47 Å, against 2.96 in the perfect film"}}, "end_over_the_start_eV": {"r²SCAN": 0.57, "HSE06": 0.59, "DD-PBE0": 0.62, "HISS": 0.88, "HSE06, relaxed": 0.56}, "barrier_eV": {"r²SCAN": 1.56, "HSE06": 1.65, "DD-PBE0": 1.68, "HISS": 1.89, "HSE06, relaxed": 1.64}, "barrier's_range_across_methods": {"eV": 0.33, "percent_of_their_mean": 20}, "zero-point_change_eV": -0.07, "rates": {"100 °C": {"prefactor_THz": 370.0, "log10_of_the_rate_per_second": {"r²SCAN": -6.5, "HSE06": -7.7, "DD-PBE0": -8.1, "HISS": -11.0, "HSE06, relaxed": -7.7}, "range_in_decades": 4.5, "H's_rate_over_D's": 2.5}, "250 °C": {"prefactor_THz": 180.0, "log10_of_the_rate_per_second": {"r²SCAN": -0.8, "HSE06": -1.6, "DD-PBE0": -1.9, "HISS": -4.0, "HSE06, relaxed": -1.6}, "range_in_decades": 3.2, "H's_rate_over_D's": 1.8}, "400 °C": {"prefactor_THz": 140.0, "log10_of_the_rate_per_second": {"r²SCAN": 2.5, "HSE06": 1.8, "DD-PBE0": 1.6, "HISS": 0.0, "HSE06, relaxed": 1.8}, "range_in_decades": 2.5, "H's_rate_over_D's": 1.6}}, "notes": ["At the end, in r²SCAN, the highest filled level lies over the conduction edge or within 0.3 eV of it, so in a larger cell the band may take its electrons."]}]}], "note_on_the_runs": "A run of rough relaxations has up to four, with the time of all and the steps of the longest.", "run_times": ["rough r²SCAN relaxations of a search, in our DFT code, 9 runs (162 atoms): 366 to 1,090 s each on 4 vCPUs (AMD EPYC, Intel Xeon).", "rough r²SCAN bands, with their saddles and descents, in our DFT code, 17 runs (162 atoms): 315 to 2,186 s each on 8 vCPUs (AMD EPYC, Intel Xeon).", "rough r²SCAN bands, with their saddles and descents, in our DFT code, 6 runs (162 atoms): 162 to 1,137 s each on 4 vCPUs (AMD EPYC).", "r²SCAN saddle search and single point, in our DFT code, 4 runs (162 atoms): 225 to 669 s each on 8 vCPUs (AMD EPYC, Intel Xeon).", "single points in HSE06, DD-PBE0, HISS, with the search for lower states, in our DFT code, 6 runs (162 atoms): 630 to 3,353 s each on 16 vCPUs (AMD EPYC, Intel Xeon).", "HSE06 saddle search and single point, in our DFT code, 3 runs (162 atoms): 708 to 824 s each on 16 vCPUs (AMD EPYC).", "r²SCAN relaxation and single point, in our DFT code, 3 runs (162 atoms): 142 to 390 s each on 8 vCPUs (AMD EPYC, Intel Xeon).", "HSE06 relaxation and single point, in our DFT code, 3 runs (162 atoms): 640 to 1,089 s each on 16 vCPUs (Intel Xeon).", "the whole cell's rough r²SCAN force constants, by finite differences, in our DFT code, 4 runs (162 atoms): 10,749 to 22,207 s each on 4 vCPUs (AMD EPYC, Intel Xeon)."]}